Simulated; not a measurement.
{"formula": "RhPd3Ge2", "space_group": "Pmc2_1", "property": "orbital make-up of the electronic states", "method": {"name": "r²SCAN, with Löwdin's projections of the states", "program": "our DFT code", "known_error": "In our tests on 61 crystals, our DFT code and VASP agreed within 0.05 eV on a centre and 1 point on a share nine times in ten, but another choice of orbitals often changes a share by 10 to 60% of itself, and typically moves a centre by 0.1 eV, or by 0.3 for an early metal's d and 0.7 for a metal's p."}, "notes": ["Our DFT code projects the states on free atoms' orbitals, made orthogonal by Löwdin's method, and our own script averages over energy, so counts and shares are approximate.", "A shell's centre is the mean energy of the middle 80% of its filled states, over all its element's atoms, and its marks are the means around their 10% and 90% points. Its count includes its share of the bonds, so a formally empty shell has one too.", "Energies are from the Fermi level, and states are counted down to −12 eV, or −17 for Ge 4s and Ge 4p. A shell may have gaps between its marks, so its centre is a mean and needn't be a level. Weight in a distant band can pull a mark far out, and the centre too.", "Densities of states are of both spins, and are converged to about 5%, except beside narrow peaks and in dips. Those at the Fermi level are averaged over about 0.1 eV, so beside a steep edge they take in its tail.", "The rest of the states lies in shells that aren't named, such as most elements' outer s, or in no orbital, as between the atoms. Most metals' empty p shells aren't projected on, so their neighbours' counts and shares take in part of that weight."], "structure": {"cell": {"a": 3.921, "b": 7.627, "c": 5.911}, "sites": [["Pd", "2a", 0, 0.0723, 0], ["Pd", "2a", 0, 0.313, 0.3933], ["Pd", "2b", 0.5, 0.1815, 0.6869], ["Rh", "2b", 0.5, 0.4274, 0.0716], ["Ge", "2a", 0, 0.3746, 0.8084], ["Ge", "2b", 0.5, 0.1368, 0.2662]], "relaxed_in": "r²SCAN", "starting_structure": "a guess, made by putting other elements into a known structure and scaling its cell"}, "values": {"filled_shells": {"Pd 4d": {"electrons_per_atom": 9.3, "centre_eV": -3.49, "lower_mark_eV": -5.5, "upper_mark_eV": -1.6}, "Rh 4d": {"electrons_per_atom": 8.4, "centre_eV": -2.31, "lower_mark_eV": -4.9, "upper_mark_eV": -0.8}, "Ge 4s": {"electrons_per_atom": 1.4, "centre_eV": -9.64, "lower_mark_eV": -10.9, "upper_mark_eV": -3.6}, "Ge 4p": {"electrons_per_atom": 2.7, "centre_eV": -4.38, "lower_mark_eV": -6.3, "upper_mark_eV": -1.1}}, "states_at_the_fermi_level_per_eV_per_atom": 0.26, "mean_states_per_eV_per_atom_in_ranges_from_the_fermi_level": {"−1.5 to 0 eV": 0.69, "−0.3 to 0 eV": 0.32, "0 to 0.3 eV": 0.23, "0 to 1.5 eV": 0.3}, "shares_at_the_fermi_level_percent": {"Rh 4d": 33, "Pd 4d": 29, "Ge 4p": 27, "Ge 4s": 5, "the rest": 7}, "states_at_the_fermi_level_per_eV_per_atom_of_its_element": {"Pd 4d": 0.15, "Rh 4d": 0.51, "Ge 4s": 0.035, "Ge 4p": 0.21}}, "ground_state": {"method": "r²SCAN", "program": "our DFT code", "energy_above_hull_meV_per_atom": 17, "magnetic_order": "none"}, "notes_on_the_results": {"notes": ["Within 1.5 eV of the Fermi level the density of states, per eV and atom and averaged over about 0.1 eV, is highest (1.28) at −1.45 eV. Within 1.5 eV of the Fermi level it is lowest (0.19) at +0.45 eV."]}, "run_times": {"this_property": ["Our DFT code, r²SCAN single point with density of states (12 atoms, 270 k-points, 1,683-point k-mesh for the density of states): 44 s on 16 vCPUs (AMD EPYC)."]}}